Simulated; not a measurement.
{"material": "amorphous Si₅₇Ta₂₀Mg₁₅Al₈ oxynitride with 26% N", "family": "silicate, aluminate and oxynitride glasses", "design": {"Al": 8, "Mg": 15, "Sr": 0, "La": 0, "Y": 0, "Sc": 0, "Ta": 20, "Ti": 0, "nitrogen": 26}, "nominal_atomic_percent": {"Si": 21.19, "Ta": 7.43, "Mg": 5.58, "Al": 2.97, "O": 46.49, "N": 16.34}, "method": "One small cell of this glass, which a learned potential quenched from the melt. r²SCAN in the DFT code relaxed the atoms without spin, in a cell whose volume the potential had set, and HSE06 was run on the result. A gap lies between a cell's highest filled and lowest empty levels at Γ, so tail and defect states count. The formation energy is from the elements' crystals and O₂ and N₂ molecules, with no correction. The quench is many orders of magnitude faster than any real melt's, and the glass has no hydrogen or pores, so a deposited film may be denser or lighter. This composition may crystallise, unmix or lose nitrogen when it is really melted.", "check_against_measurements": "None of these values has been checked against measurements.", "atoms_in_the_cell": {"Al": 3, "Mg": 4, "N": 13, "O": 38, "Si": 17, "Ta": 6}, "shows_crystalline_order": false, "formation_energy_ev_per_atom": -2.411, "r2scan_gap_ev": 3.016, "hse06_gap_ev": 3.949, "relaxation": {"converged": true, "steps": 13, "energy_change_ev": -0.241, "largest_force_left_ev_per_angstrom": 0.051}, "structure_from_the_learned_potential": {"cubic_cell_side_angstrom": 10.266, "positions_angstrom": {"Al": [[7.233, 2.002, 4.584], [1.934, 4.565, 3.612], [8.576, 7.721, 0.285]], "Mg": [[5.137, 4.394, 9.006], [8.55, 8.247, 7.745], [6.616, 6.72, 2.777], [5.887, 3.741, 6.511]], "N": [[5.514, 8.328, 3.913], [9.837, 0.929, 5.744], [6.766, 5.258, 7.666], [4.05, 0.582, 4.318], [8.119, 8.186, 3.295], [9.788, 1.743, 8.354], [8.538, 6.9, 6.016], [4.804, 0.005, 7.267], [8.434, 2.585, 3.33], [0.249, 5.969, 3.669], [3.459, 2.412, 5.872], [1.745, 5.023, 1.753], [3.593, 3.401, 3.132]], "O": [[8.536, 6.695, 9.085], [0.878, 0.197, 10.212], [6.549, 8.012, 7.108], [5.914, 0.52, 9.804], [4.046, 7.716, 6.48], [4.91, 8.055, 9.051], [1.566, 2.341, 1.282], [1.14, 3.813, 9.578], [5.723, 2.835, 4.627], [9.913, 7.053, 1.179], [7.855, 2.611, 6.148], [6.666, 4.744, 2.316], [4.012, 4.525, 7.401], [2.94, 8.074, 3.811], [8.858, 9.294, 9.686], [5.732, 2.536, 8.106], [4.414, 8.249, 1.33], [1.369, 3.61, 7.064], [9.432, 4.512, 1.553], [7.516, 0.52, 7.619], [0.385, 0.508, 2.619], [2.792, 5.07, 5.172], [2.196, 0.006, 6.416], [5.826, 2.544, 1.475], [0.026, 9.475, 7.722], [5.96, 5.973, 5.288], [4.545, 5.92, 3.025], [3.644, 3.717, 0.298], [4.975, 5.812, 0.288], [2.817, 0.065, 1.72], [7.471, 4.267, 10.003], [0.967, 3.136, 4.103], [0.428, 8.685, 5.243], [7.996, 1.615, 0.821], [7.239, 0.272, 4.528], [6.205, 10.202, 2.162], [9.351, 4.368, 8.103], [6.853, 7.551, 0.793]], "Si": [[5.979, 0.964, 8.203], [9.967, 0.131, 9.121], [6.969, 6.462, 6.498], [0.315, 3.346, 8.293], [1.423, 0.761, 1.366], [5.019, 8.54, 7.498], [8.067, 5.138, 8.737], [6.455, 1.083, 0.967], [0.199, 5.754, 1.965], [2.026, 3.764, 0.649], [0.634, 9.932, 6.237], [3.647, 0.685, 6.064], [5.285, 7.425, 0.242], [4.173, 2.332, 4.294], [8.706, 1.511, 6.984], [2.866, 3.936, 6.455], [6.885, 9.334, 3.539]], "Ta": [[4.729, 4.322, 1.887], [10.064, 1.773, 3.923], [9.489, 7.403, 4.469], [4.288, 6.937, 4.694], [7.901, 3.466, 1.553], [3.98, 9.334, 2.89]]}}, "structure_relaxed_by_dft": {"cubic_cell_side_angstrom": 10.266, "positions_angstrom": {"Al": [[7.251, 1.992, 4.592], [1.708, 4.712, 3.702], [8.566, 7.718, 0.245]], "Mg": [[4.987, 4.409, 9.015], [8.561, 8.278, 7.738], [6.648, 6.685, 2.734], [5.911, 3.681, 6.563]], "N": [[5.501, 8.353, 3.865], [9.833, 0.954, 5.76], [6.775, 5.247, 7.623], [4.039, 0.528, 4.328], [8.119, 8.169, 3.341], [9.76, 1.765, 8.382], [8.595, 6.904, 6.069], [4.823, 10.251, 7.27], [8.456, 2.535, 3.319], [0.221, 6.017, 3.666], [3.464, 2.376, 5.887], [1.724, 5.035, 1.804], [3.663, 3.279, 3.086]], "O": [[8.521, 6.708, 9.049], [0.834, 0.209, 10.234], [6.572, 8.016, 7.091], [5.947, 0.48, 9.804], [4.088, 7.711, 6.428], [4.935, 8.032, 9.029], [1.515, 2.359, 1.321], [1.12, 3.845, 9.612], [5.732, 2.801, 4.672], [9.907, 7.08, 1.141], [7.842, 2.623, 6.173], [6.664, 4.699, 2.338], [3.995, 4.517, 7.367], [2.934, 8.076, 3.773], [8.822, 9.311, 9.667], [5.71, 2.518, 8.151], [4.427, 8.241, 1.319], [1.378, 3.545, 7.086], [9.411, 4.553, 1.596], [7.523, 0.523, 7.632], [0.395, 0.51, 2.649], [2.741, 5.016, 5.16], [2.198, 0.0, 6.449], [5.881, 2.543, 1.404], [0.019, 9.493, 7.74], [6.021, 6.065, 5.227], [4.548, 5.875, 3.034], [3.602, 3.721, 0.314], [4.992, 5.803, 0.257], [2.815, 0.099, 1.693], [7.566, 4.274, 9.992], [0.961, 3.153, 4.098], [0.445, 8.738, 5.23], [8.041, 1.627, 0.774], [7.195, 0.254, 4.579], [6.287, 10.218, 2.153], [9.377, 4.398, 8.072], [6.86, 7.533, 0.794]], "Si": [[5.978, 0.952, 8.214], [9.931, 0.158, 9.135], [7.005, 6.472, 6.485], [0.318, 3.361, 8.31], [1.4, 0.775, 1.378], [5.034, 8.517, 7.482], [8.075, 5.148, 8.695], [6.517, 1.067, 0.939], [0.191, 5.806, 1.958], [1.994, 3.776, 0.699], [0.633, 9.957, 6.261], [3.648, 0.654, 6.077], [5.289, 7.403, 0.229], [4.191, 2.276, 4.321], [8.701, 1.524, 6.995], [2.849, 3.904, 6.441], [6.901, 9.343, 3.539]], "Ta": [[4.702, 4.252, 1.911], [10.065, 1.782, 3.936], [9.489, 7.455, 4.507], [4.365, 6.963, 4.637], [7.908, 3.484, 1.497], [3.928, 9.327, 2.861]]}}, "run_times": ["a learned potential's quench at 7 K/ps in LAMMPS, 4 melts to a run, 4 runs (399 to 401 atoms): 3,219 to 3,299 s each on 4 vCPUs (Intel Xeon).", "a learned potential's quench of 6 small cells in LAMMPS (81 atoms): 218 s on 4 vCPUs (AMD EPYC).", "r²SCAN relaxation, 6 runs (78 to 83 atoms): 53 to 82 s each on 16 vCPUs (Intel Xeon).", "r²SCAN single point, 6 runs (78 to 83 atoms): 8 to 13 s each on 16 vCPUs (Intel Xeon).", "HSE06 single point, 6 runs (78 to 83 atoms): 18 to 49 s each on 16 vCPUs (Intel Xeon)."]}